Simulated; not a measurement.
{"series": "Cu clusters on TiN(111), with a full layer of O in the places of the next N", "what_changes": "the number of atoms", "about": "These values are gathered from the members' own records, and the series may have further members that aren't given here. A pair of members is compared in the methods that have both. The methods disagree on it if two put it in opposite orders, each by more than any stated margin, and it's otherwise too close to tell if one is within that margin. Signs are counted likewise. A percentage is null where the mean size is within the margin. Agreement between methods doesn't show that they're right.", "quantities": [{"quantity": "heaped less flat, for the whole cluster (positive if flat is lower), in eV", "methods_and_checks": ["Slab DFT in our DFT code, on the lowest flat and heaped clusters that a search with learned potentials and DFT found. Each semilocal method relaxed those, and any hybrid's or VASP's values are single points. A positive binding is a gain. One that breaks or much stretches a bond of the slab counts as reacted, and is used only where no other was found, or where most clusters react. A cluster is heaped if an atom sits on top of others, or stands over 1.2 Å above one and clearly further from the slab, so an upright one counts. Any other is called flat, and can be tilted, puckered or even three-dimensional. Either may be a saddle. This method missed our own marks against measurements. In r²SCAN+rVV10, dimers' binding on metals had a median error of 47% (0.09 eV; always guessing the measured median gives 34%), too strong in 6 of 14, with the right sign in 10 of 11 changes over 0.1 eV. Lone atoms' binding, nearly all on metals, had a median error of 26% (0.53 eV; always guessing the measured median gives 15%), too strong in 21 of 26, with the right sign in 48 of 62 changes over 0.1 eV. Whether the flat cluster of six is the lower gave the observed wetting in 50 of 59 pairs, and wrongly said 'wets' in 9 and 'does not wet' in 0, while guessing that metals alone are wetted gets 50. No nitride, silica or passivated face was among these. The search can miss a form's lowest cluster, and the slab, its mesh or a sheet's cell can be too small. A search of twice the effort from another seed, on 25 random pairs whose surface mostly stays intact, ended over 0.1 eV lower for 8 of 129 structures and as much higher for 1 (by at most 1.2 eV, or 11% of that one's binding against free atoms). It found 6 forms that the first hadn't, and missed 3. With a denser mesh (and a metal one layer thicker) or a wider sheet, the binding per atom of 12 clusters of four against free atoms moved by at most 0.09 eV (2%). Heaped less flat moved by at most 0.11 eV (10% of its mean size), but for one case whose new search missed the lowest heap, by 2.0 eV."], "members": [{"member": "2 atoms", "r²SCAN+rVV10": 0.38, "RPBE": -0.13, "PBEsol": 0.21}, {"member": "3 atoms", "r²SCAN+rVV10": -0.12, "RPBE": -0.47, "PBEsol": -0.19}, {"member": "4 atoms", "r²SCAN+rVV10": -0.43, "RPBE": -0.68, "PBEsol": -0.5}, {"member": "5 atoms", "note": "Its flat form's atoms differ in height by 1.0 Å, so that form isn't a level layer.", "r²SCAN+rVV10": -0.31, "RPBE": -0.34, "PBEsol": -0.33}, {"member": "6 atoms", "note": "Its flat form's atoms differ in height by 1.1 Å, so that form isn't a level layer.", "r²SCAN+rVV10": -0.94, "RPBE": -1.2, "PBEsol": -1.09}], "agreement": {"margin": 0.05, "all methods": {"on_each_member's_sign": {"agree": 4, "disagree": 1}, "on_each_pair's_order": {"agree": 9, "disagree": 1}}, "RPBE against r²SCAN+rVV10": {"on_each_member's_sign": {"agree": 4, "disagree": 1}, "on_each_pair's_order": {"agree": 9, "disagree": 1}, "mean_difference": -0.28, "mean_absolute_difference_as_percent_of_the_mean_size": 64.2, "mean_absolute_difference_in_changes_between_members_as_percent_of_their_mean_size": 35.9}, "PBEsol against r²SCAN+rVV10": {"on_each_member's_sign": {"agree": 5, "disagree": 0}, "on_each_pair's_order": {"agree": 10, "disagree": 0}, "mean_difference": -0.096, "mean_absolute_difference_as_percent_of_the_mean_size": 22.0, "mean_absolute_difference_in_changes_between_members_as_percent_of_their_mean_size": 12.9}}}, {"quantity": "binding of the last atom, against a lone adatom, in eV", "methods_and_checks": ["Slab DFT in our DFT code, on the lowest flat and heaped clusters that a search with learned potentials and DFT found. Each semilocal method relaxed those, and any hybrid's or VASP's values are single points. A positive binding is a gain. One that breaks or much stretches a bond of the slab counts as reacted, and is used only where no other was found, or where most clusters react. A cluster is heaped if an atom sits on top of others, or stands over 1.2 Å above one and clearly further from the slab, so an upright one counts. Any other is called flat, and can be tilted, puckered or even three-dimensional. Either may be a saddle. This method missed our own marks against measurements. In r²SCAN+rVV10, dimers' binding on metals had a median error of 47% (0.09 eV; always guessing the measured median gives 34%), too strong in 6 of 14, with the right sign in 10 of 11 changes over 0.1 eV. Lone atoms' binding, nearly all on metals, had a median error of 26% (0.53 eV; always guessing the measured median gives 15%), too strong in 21 of 26, with the right sign in 48 of 62 changes over 0.1 eV. Whether the flat cluster of six is the lower gave the observed wetting in 50 of 59 pairs, and wrongly said 'wets' in 9 and 'does not wet' in 0, while guessing that metals alone are wetted gets 50. No nitride, silica or passivated face was among these. The search can miss a form's lowest cluster, and the slab, its mesh or a sheet's cell can be too small. A search of twice the effort from another seed, on 25 random pairs whose surface mostly stays intact, ended over 0.1 eV lower for 8 of 129 structures and as much higher for 1 (by at most 1.2 eV, or 11% of that one's binding against free atoms). It found 6 forms that the first hadn't, and missed 3. With a denser mesh (and a metal one layer thicker) or a wider sheet, the binding per atom of 12 clusters of four against free atoms moved by at most 0.09 eV (2%). Heaped less flat moved by at most 0.11 eV (10% of its mean size), but for one case whose new search missed the lowest heap, by 2.0 eV."], "members": [{"member": "2 atoms", "r²SCAN+rVV10": 0.02, "RPBE": 0.55, "PBEsol": -0.19}, {"member": "3 atoms", "r²SCAN+rVV10": 1.46, "RPBE": 1.68, "PBEsol": 1.52}, {"member": "4 atoms", "r²SCAN+rVV10": 1.03, "RPBE": 0.89, "PBEsol": 0.98}, {"member": "5 atoms", "note": "Its flat form's atoms differ in height by 1.0 Å, so that form isn't a level layer.", "r²SCAN+rVV10": 0.74, "RPBE": 0.68, "PBEsol": 0.64}, {"member": "6 atoms", "note": "Its flat form's atoms differ in height by 1.1 Å, so that form isn't a level layer.", "r²SCAN+rVV10": 1.42, "RPBE": 1.6, "PBEsol": 1.42}], "agreement": {"margin": 0.05, "all methods": {"on_each_member's_sign": {"agree": 4, "disagree": 1}, "on_each_pair's_order": {"agree": 9, "disagree": 0, "too_close_to_tell": 1}}, "RPBE against r²SCAN+rVV10": {"on_each_member's_sign": {"agree": 4, "disagree": 0, "too_close_to_tell": 1}, "on_each_pair's_order": {"agree": 9, "disagree": 0, "too_close_to_tell": 1}, "mean_difference": 0.146, "mean_absolute_difference_as_percent_of_the_mean_size": 24.2, "mean_absolute_difference_in_changes_between_members_as_percent_of_their_mean_size": 45.5}, "PBEsol against r²SCAN+rVV10": {"on_each_member's_sign": {"agree": 4, "disagree": 0, "too_close_to_tell": 1}, "on_each_pair's_order": {"agree": 9, "disagree": 0, "too_close_to_tell": 1}, "mean_difference": -0.06, "mean_absolute_difference_as_percent_of_the_mean_size": 9.0, "mean_absolute_difference_in_changes_between_members_as_percent_of_their_mean_size": 18.0}}}, {"quantity": "energy per atom over the bulk metal, in eV", "methods_and_checks": ["Slab DFT in our DFT code, on the lowest flat and heaped clusters that a search with learned potentials and DFT found. Each semilocal method relaxed those, and any hybrid's or VASP's values are single points. A positive binding is a gain. One that breaks or much stretches a bond of the slab counts as reacted, and is used only where no other was found, or where most clusters react. A cluster is heaped if an atom sits on top of others, or stands over 1.2 Å above one and clearly further from the slab, so an upright one counts. Any other is called flat, and can be tilted, puckered or even three-dimensional. Either may be a saddle. This method missed our own marks against measurements. In r²SCAN+rVV10, dimers' binding on metals had a median error of 47% (0.09 eV; always guessing the measured median gives 34%), too strong in 6 of 14, with the right sign in 10 of 11 changes over 0.1 eV. Lone atoms' binding, nearly all on metals, had a median error of 26% (0.53 eV; always guessing the measured median gives 15%), too strong in 21 of 26, with the right sign in 48 of 62 changes over 0.1 eV. Whether the flat cluster of six is the lower gave the observed wetting in 50 of 59 pairs, and wrongly said 'wets' in 9 and 'does not wet' in 0, while guessing that metals alone are wetted gets 50. No nitride, silica or passivated face was among these. The search can miss a form's lowest cluster, and the slab, its mesh or a sheet's cell can be too small. A search of twice the effort from another seed, on 25 random pairs whose surface mostly stays intact, ended over 0.1 eV lower for 8 of 129 structures and as much higher for 1 (by at most 1.2 eV, or 11% of that one's binding against free atoms). It found 6 forms that the first hadn't, and missed 3. With a denser mesh (and a metal one layer thicker) or a wider sheet, the binding per atom of 12 clusters of four against free atoms moved by at most 0.09 eV (2%). Heaped less flat moved by at most 0.11 eV (10% of its mean size), but for one case whose new search missed the lowest heap, by 2.0 eV."], "members": [{"member": "2 atoms", "r²SCAN+rVV10": 2.13, "RPBE": 1.68, "PBEsol": 2.16}, {"member": "3 atoms", "r²SCAN+rVV10": 1.64, "RPBE": 1.22, "PBEsol": 1.63}, {"member": "4 atoms", "r²SCAN+rVV10": 1.51, "RPBE": 1.18, "PBEsol": 1.49}, {"member": "5 atoms", "note": "Its flat form's atoms differ in height by 1.0 Å, so that form isn't a level layer.", "r²SCAN+rVV10": 1.49, "RPBE": 1.2, "PBEsol": 1.48}, {"member": "6 atoms", "note": "Its flat form's atoms differ in height by 1.1 Å, so that form isn't a level layer.", "r²SCAN+rVV10": 1.36, "RPBE": 1.06, "PBEsol": 1.34}], "agreement": {"margin": 0.04, "all methods": {"on_each_member's_sign": {"agree": 5, "disagree": 0}, "on_each_pair's_order": {"agree": 7, "disagree": 0, "too_close_to_tell": 3}}, "RPBE against r²SCAN+rVV10": {"on_each_member's_sign": {"agree": 5, "disagree": 0}, "on_each_pair's_order": {"agree": 7, "disagree": 0, "too_close_to_tell": 3}, "mean_difference": -0.358, "mean_absolute_difference_as_percent_of_the_mean_size": 22.0, "mean_absolute_difference_in_changes_between_members_as_percent_of_their_mean_size": 26.0}, "PBEsol against r²SCAN+rVV10": {"on_each_member's_sign": {"agree": 5, "disagree": 0}, "on_each_pair's_order": {"agree": 9, "disagree": 0, "too_close_to_tell": 1}, "mean_difference": -0.006, "mean_absolute_difference_as_percent_of_the_mean_size": 1.1, "mean_absolute_difference_in_changes_between_members_as_percent_of_their_mean_size": 6.5}}}]}